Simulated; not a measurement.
{"material": "amorphous Si₅₁Al₄₄Ti₅ oxide", "family": "silicate, aluminate and oxynitride glasses", "design": {"Al": 44, "Mg": 0, "Sr": 0, "La": 0, "Y": 0, "Sc": 0, "Ta": 0, "Ti": 5, "nitrogen": 0}, "nominal_atomic_percent": {"Si": 18.34, "Al": 15.83, "Ti": 1.8, "O": 64.03}, "method": "One small cell of this glass, which a learned potential quenched from the melt. r²SCAN in the DFT code relaxed the atoms without spin, in a cell whose volume the potential had set, and HSE06 was run on the result. A gap lies between a cell's highest filled and lowest empty levels at Γ, so tail and defect states count. The formation energy is from the elements' crystals and O₂ and N₂ molecules, with no correction. The quench is many orders of magnitude faster than any real melt's, and the glass has no hydrogen or pores, so a deposited film may be denser or lighter. This composition may crystallise or unmix when it is really melted.", "check_against_measurements": "None of these values has been checked against measurements.", "atoms_in_the_cell": {"Al": 12, "O": 50, "Si": 14, "Ti": 2}, "shows_crystalline_order": false, "formation_energy_ev_per_atom": -3.015, "r2scan_gap_ev": 3.274, "hse06_gap_ev": 4.679, "relaxation": {"converged": true, "steps": 7, "energy_change_ev": -0.076, "largest_force_left_ev_per_angstrom": 0.036}, "structure_from_the_learned_potential": {"cubic_cell_side_angstrom": 10.235, "positions_angstrom": {"Al": [[2.593, 8.386, 5.897], [2.528, 1.294, 5.156], [7.213, 5.405, 2.08], [5.878, 6.388, 4.058], [6.566, 9.901, 8.83], [9.83, 0.214, 9.791], [1.643, 3.466, 2.85], [4.03, 1.676, 8.02], [7.119, 8.173, 1.274], [0.029, 2.813, 5.563], [10.127, 6.242, 3.362], [8.271, 2.33, 9.446]], "O": [[4.722, 1.529, 0.591], [5.127, 0.435, 8.35], [9.773, 5.362, 9.908], [7.327, 3.042, 8.243], [1.433, 2.551, 4.407], [2.673, 1.427, 6.909], [2.181, 7.351, 4.602], [5.766, 5.229, 8.563], [9.49, 8.812, 6.018], [8.631, 6.462, 7.753], [6.786, 8.778, 7.463], [2.74, 2.105, 9.341], [2.347, 8.098, 9.885], [6.834, 4.869, 3.743], [8.134, 9.143, 2.213], [1.735, 9.885, 5.267], [3.914, 4.177, 10.187], [0.116, 7.801, 2.672], [6.154, 4.808, 0.922], [2.943, 2.776, 1.952], [4.589, 6.828, 0.08], [8.834, 3.455, 4.878], [1.508, 5.233, 3.409], [8.334, 3.317, 0.642], [4.235, 5.879, 3.97], [6.499, 2.328, 4.363], [4.781, 3.099, 7.451], [9.0, 5.355, 2.179], [10.111, 1.144, 6.171], [4.068, 1.26, 4.471], [10.021, 1.97, 9.321], [6.655, 4.405, 6.156], [6.569, 7.434, 5.343], [7.816, 7.129, 0.061], [0.069, 10.047, 1.142], [10.067, 7.97, 9.262], [0.721, 3.362, 7.094], [6.225, 10.091, 5.203], [0.945, 10.104, 8.665], [8.081, 0.497, 9.342], [3.893, 9.215, 1.362], [5.738, 0.378, 2.684], [0.538, 3.592, 1.549], [4.296, 8.551, 6.142], [6.491, 7.011, 2.486], [2.842, 6.924, 1.999], [1.768, 7.944, 7.333], [6.157, 9.42, 0.344], [9.222, 6.323, 4.868], [9.907, 10.207, 3.763]], "Si": [[5.61, 0.98, 4.193], [7.252, 3.677, 4.825], [6.134, 3.918, 7.637], [9.709, 9.265, 2.424], [1.305, 8.49, 8.739], [3.431, 7.759, 0.769], [5.073, 0.088, 1.254], [2.779, 6.366, 3.518], [9.534, 4.334, 0.932], [5.865, 8.795, 6.109], [0.057, 10.016, 5.302], [9.031, 6.701, 9.319], [5.108, 5.285, 10.058], [3.537, 2.685, 0.479]], "Ti": [[1.173, 1.95, 8.058], [8.466, 7.291, 6.137]]}}, "structure_relaxed_by_dft": {"cubic_cell_side_angstrom": 10.235, "positions_angstrom": {"Al": [[2.596, 8.373, 5.901], [2.532, 1.28, 5.163], [7.215, 5.405, 2.074], [5.878, 6.405, 4.056], [6.568, 9.902, 8.816], [9.843, 0.247, 9.823], [1.646, 3.46, 2.841], [4.045, 1.681, 7.997], [7.121, 8.181, 1.268], [0.008, 2.787, 5.556], [10.118, 6.258, 3.365], [8.264, 2.336, 9.443]], "O": [[4.71, 1.519, 0.576], [5.144, 0.436, 8.305], [9.725, 5.32, 9.906], [7.307, 3.053, 8.257], [1.423, 2.543, 4.406], [2.668, 1.419, 6.911], [2.132, 7.34, 4.613], [5.748, 5.247, 8.532], [9.491, 8.792, 6.041], [8.63, 6.453, 7.746], [6.803, 8.773, 7.45], [2.756, 2.131, 9.325], [2.351, 8.131, 9.904], [6.818, 4.867, 3.733], [8.121, 9.166, 2.203], [1.729, 9.872, 5.278], [3.957, 4.171, 10.197], [0.086, 7.808, 2.668], [6.214, 4.838, 0.86], [2.963, 2.787, 1.959], [4.58, 6.823, 0.093], [8.829, 3.442, 4.848], [1.504, 5.232, 3.406], [8.334, 3.267, 0.676], [4.232, 5.912, 3.984], [6.479, 2.331, 4.388], [4.785, 3.1, 7.415], [9.002, 5.344, 2.179], [10.113, 1.135, 6.194], [4.069, 1.226, 4.479], [10.028, 1.994, 9.31], [6.668, 4.413, 6.155], [6.581, 7.443, 5.34], [7.834, 7.16, 0.045], [0.083, 10.071, 1.172], [10.095, 7.922, 9.276], [0.709, 3.335, 7.092], [6.247, 10.093, 5.203], [0.924, 10.091, 8.681], [8.087, 0.5, 9.353], [3.916, 9.201, 1.398], [5.743, 0.393, 2.68], [0.551, 3.582, 1.531], [4.301, 8.561, 6.101], [6.502, 7.011, 2.481], [2.823, 6.929, 2.01], [1.797, 7.944, 7.353], [6.155, 9.427, 0.337], [9.203, 6.328, 4.875], [9.879, 10.203, 3.79]], "Si": [[5.616, 0.971, 4.197], [7.241, 3.682, 4.823], [6.122, 3.933, 7.626], [9.691, 9.281, 2.432], [1.301, 8.487, 8.747], [3.43, 7.763, 0.78], [5.074, 0.091, 1.253], [2.765, 6.38, 3.528], [9.525, 4.305, 0.939], [5.871, 8.801, 6.109], [0.057, 10.0, 5.324], [9.037, 6.683, 9.315], [5.124, 5.297, 10.035], [3.542, 2.69, 0.475]], "Ti": [[1.18, 1.948, 8.052], [8.46, 7.293, 6.149]]}}, "run_times": ["a learned potential's quench at 7 K/ps in LAMMPS, 4 melts to a run, 4 runs (398 to 403 atoms): 3,214 to 5,199 s each on 4 vCPUs (AMD EPYC).", "a learned potential's quench of 6 small cells in LAMMPS (78 atoms): 194 s on 4 vCPUs (AMD EPYC).", "r²SCAN relaxation, 6 runs (78 to 83 atoms): 30 to 86 s each on 16 vCPUs (Intel Xeon).", "r²SCAN single point, 6 runs (78 to 83 atoms): 7 to 13 s each on 16 vCPUs (Intel Xeon).", "HSE06 single point, 6 runs (78 to 83 atoms): 20 to 48 s each on 16 vCPUs (Intel Xeon)."]}